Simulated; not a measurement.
{"series": "Zn at the Σ11 (113)[1-10] symmetric tilt boundary of fcc metals", "what_changes": "the host", "about": "These values are gathered from the members' own records, and the series may have further members that aren't given here. A pair of members is compared in the methods that have both. The methods disagree on it if two put it in opposite orders, each by more than any stated margin, and it's otherwise too close to tell if one is within that margin. Signs are counted likewise. A percentage is null where the mean size is within the margin. Agreement between methods doesn't show that they're right.", "quantities": [{"quantity": "segregation energy, in eV: the guest's lowest form at the boundary less its lowest in the bulk, so negative where it's bound", "methods_and_checks": ["r²SCAN relaxations, from a learned potential's search, with the other methods as single points on those structures, scaled to their own lattices. They're at 0 K, with one guest in a small periodic cell. In our tests on 14 cases in metals, twice the area moved the lowest segregation energy by 0.04 eV on average (6% of the mean size, and at most 0.20 eV), and the change in the work of separation by 0.05 eV on average (5% of the mean size, and at most 0.39 eV). Harder searches on other potentials found a form over 0.05 eV lower, in the bulk or at the boundary, in none of 40 random cases, and on the faces in 1 of 40. This sort missed its lab check, of segregation energies in metals. Differences between guests' enthalpies in one metal were off by 0.43 eV, or 139% of their measured size. The median of three of our higher-energy boundaries stood for a polycrystal. Ours is the lowest site's energy at 0 K, while a measurement is made hot, and averages over many sites."], "members": [{"member": "Al", "r²SCAN": -0.07, "PBEsol": -0.06, "RPBE": -0.06}, {"member": "Cu", "r²SCAN": -0.08, "PBEsol": -0.09, "RPBE": -0.07}, {"member": "Rh", "r²SCAN": -0.13, "PBEsol": -0.16, "RPBE": -0.13}, {"member": "Ir", "r²SCAN": -0.25, "PBEsol": -0.26, "RPBE": -0.23}], "agreement": {"margin": 0.05, "all methods": {"on_each_member's_sign": {"agree": 4, "disagree": 0}, "on_each_pair's_order": {"agree": 4, "disagree": 0, "too_close_to_tell": 2}}, "PBEsol against r²SCAN": {"on_each_member's_sign": {"agree": 4, "disagree": 0}, "on_each_pair's_order": {"agree": 4, "disagree": 0, "too_close_to_tell": 2}, "mean_difference": -0.01, "mean_absolute_difference_as_percent_of_the_mean_size": 11.3, "mean_absolute_difference_in_changes_between_members_as_percent_of_their_mean_size": 20.3}, "RPBE against r²SCAN": {"on_each_member's_sign": {"agree": 4, "disagree": 0}, "on_each_pair's_order": {"agree": 4, "disagree": 0, "too_close_to_tell": 2}, "mean_difference": 0.01, "mean_absolute_difference_as_percent_of_the_mean_size": 7.5, "mean_absolute_difference_in_changes_between_members_as_percent_of_their_mean_size": 10.2}}}, {"quantity": "change in the ideal work of separation, in eV for each guest, when the boundary is parted into two free faces, with the guest in its lowest form on or just under either face", "methods_and_checks": ["r²SCAN relaxations, from a learned potential's search, with the other methods as single points on those structures, scaled to their own lattices. They're at 0 K, with one guest in a small periodic cell. In our tests on 14 cases in metals, twice the area moved the lowest segregation energy by 0.04 eV on average (6% of the mean size, and at most 0.20 eV), and the change in the work of separation by 0.05 eV on average (5% of the mean size, and at most 0.39 eV). Harder searches on other potentials found a form over 0.05 eV lower, in the bulk or at the boundary, in none of 40 random cases, and on the faces in 1 of 40. This sort passed its lab check, of the sign of a guest's effect on cohesion in metals. Most of those measurements are loose, and the size of the change is unchecked."], "members": [{"member": "Al", "r²SCAN": -0.1, "PBEsol": -0.09, "RPBE": -0.16}, {"member": "Cu", "r²SCAN": -0.24, "PBEsol": -0.25, "RPBE": -0.2}, {"member": "Rh", "r²SCAN": -0.54, "PBEsol": -0.67, "RPBE": -0.56}, {"member": "Ir", "r²SCAN": -1.0, "PBEsol": -1.13, "RPBE": -1.02}], "agreement": {"margin": 0.05, "all methods": {"on_each_member's_sign": {"agree": 4, "disagree": 0}, "on_each_pair's_order": {"agree": 5, "disagree": 0, "too_close_to_tell": 1}}, "PBEsol against r²SCAN": {"on_each_member's_sign": {"agree": 4, "disagree": 0}, "on_each_pair's_order": {"agree": 6, "disagree": 0}, "mean_difference": -0.065, "mean_absolute_difference_as_percent_of_the_mean_size": 14.9, "mean_absolute_difference_in_changes_between_members_as_percent_of_their_mean_size": 18.0}, "RPBE against r²SCAN": {"on_each_member's_sign": {"agree": 4, "disagree": 0}, "on_each_pair's_order": {"agree": 5, "disagree": 0, "too_close_to_tell": 1}, "mean_difference": -0.015, "mean_absolute_difference_as_percent_of_the_mean_size": 7.4, "mean_absolute_difference_in_changes_between_members_as_percent_of_their_mean_size": 10.0}}}]}